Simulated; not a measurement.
{"series": "Wet etching by H₃O⁺ (hydrolysis), with 4 further water molecules: Si–NH₂, with NH₂ or OH on the centre", "what_changes": "the number of OH groups on the centre", "about": "These values are gathered from the members' own records, and the series may have further members that aren't given here. A pair of members is compared in the methods that have both. The methods disagree on it if two put it in opposite orders, each by more than any stated margin, and it's otherwise too close to tell if one is within that margin. Signs are counted likewise. A percentage is null where the mean size is within the margin. Agreement between methods doesn't show that they're right.", "quantities": [{"quantity": "the free-energy barrier at 25 °C, in kJ/mol, as the largest rise from the separate reactants, their complex or an intermediate", "methods_and_checks": ["Each cluster is a free molecule, whose name gives the bond that breaks after a dash, or as atoms 1 and 2 of its SMILES, and one step's rate isn't a film's etch rate. The functionals' values are def2-TZVPD single points by PySCF 2.15.1, in SMD water unless another continuum is named, on B3LYP-D4's structures, which a learned potential proposed, and with B3LYP-D4's vibrations. Any CCSD(T) is Psi4 1.11's DLPNO, with MP2's correction to the basis limit and ωB97M-V's solvation. The separate reactants are the cluster alone, and the etchant with its waters, each at 1 mol/L but for water, which is pure. Every method's barrier is along the path whose top is the lowest found by ωB97M-V, though it may start from a minimum beside that path, and every method's highest free energy is on that same path, which needn't be the lowest by the other methods. These calculations missed their check against measurements. ωB97M-V's barriers are 13 kJ/mol (17%) off on average for molecules in water, and order 49 of 53 clearly different pairs rightly, but its differences are about as far off as the measured ones are large. Against films' etch rates it's 27 kJ/mol (30%) off for Si, Ge and their compounds, and 44 (54%) too low for metals' oxides. It orders only 24 of 35 clear pairs of films rightly, and wrongly makes nitride faster than silica in dilute HF, and Ge slower than Si in H₂O₂.", "Water's own path also runs in such a bath, so a barrier above water's doesn't mean that this etchant slows the step."], "members": [{"member": "Si(NH₂)₃–NH₂", "note": "Associative. Its record lists a doubt.", "ωB97M-V": 37.9, "PBE0-D3(BJ)": 39.7, "r²SCAN-D4": 41.9, "LC-ωPBE-D3(BJ)": 41.3, "ωB97M-V in C-PCM": 36.4}, {"member": "Si(OH)₃–NH₂", "note": "Associative.", "ωB97M-V": 28.1, "PBE0-D3(BJ)": 25.0, "r²SCAN-D4": 23.9, "LC-ωPBE-D3(BJ)": 30.3, "CCSD(T)": 33.5, "ωB97M-V in C-PCM": 27.8}], "agreement": {"margin": 4.0, "all methods": {"on_each_member's_sign": {"agree": 2, "disagree": 0}, "on_each_pair's_order": {"agree": 1, "disagree": 0}}, "PBE0-D3(BJ) against ωB97M-V": {"on_each_member's_sign": {"agree": 2, "disagree": 0}, "on_each_pair's_order": {"agree": 1, "disagree": 0}, "mean_difference": -0.65, "mean_absolute_difference_as_percent_of_the_mean_size": 7.4, "mean_absolute_difference_in_changes_between_members_as_percent_of_their_mean_size": 50.0}, "r²SCAN-D4 against ωB97M-V": {"on_each_member's_sign": {"agree": 2, "disagree": 0}, "on_each_pair's_order": {"agree": 1, "disagree": 0}, "mean_difference": -0.1, "mean_absolute_difference_as_percent_of_the_mean_size": 12.4, "mean_absolute_difference_in_changes_between_members_as_percent_of_their_mean_size": 83.7}, "LC-ωPBE-D3(BJ) against ωB97M-V": {"on_each_member's_sign": {"agree": 2, "disagree": 0}, "on_each_pair's_order": {"agree": 1, "disagree": 0}, "mean_difference": 2.8, "mean_absolute_difference_as_percent_of_the_mean_size": 8.5, "mean_absolute_difference_in_changes_between_members_as_percent_of_their_mean_size": 12.2}, "ωB97M-V in C-PCM against ωB97M-V": {"on_each_member's_sign": {"agree": 2, "disagree": 0}, "on_each_pair's_order": {"agree": 1, "disagree": 0}, "mean_difference": -0.9, "mean_absolute_difference_as_percent_of_the_mean_size": 2.7, "mean_absolute_difference_in_changes_between_members_as_percent_of_their_mean_size": 12.2}}}, {"quantity": "the path's highest free energy above the separate reactants at 25 °C, in kJ/mol", "methods_and_checks": ["Each cluster is a free molecule, whose name gives the bond that breaks after a dash, or as atoms 1 and 2 of its SMILES, and one step's rate isn't a film's etch rate. The functionals' values are def2-TZVPD single points by PySCF 2.15.1, in SMD water unless another continuum is named, on B3LYP-D4's structures, which a learned potential proposed, and with B3LYP-D4's vibrations. Any CCSD(T) is Psi4 1.11's DLPNO, with MP2's correction to the basis limit and ωB97M-V's solvation. The separate reactants are the cluster alone, and the etchant with its waters, each at 1 mol/L but for water, which is pure. Every method's barrier is along the path whose top is the lowest found by ωB97M-V, though it may start from a minimum beside that path, and every method's highest free energy is on that same path, which needn't be the lowest by the other methods. These calculations missed their check against measurements. ωB97M-V's barriers are 13 kJ/mol (17%) off on average for molecules in water, and order 49 of 53 clearly different pairs rightly, but its differences are about as far off as the measured ones are large. Against films' etch rates it's 27 kJ/mol (30%) off for Si, Ge and their compounds, and 44 (54%) too low for metals' oxides. It orders only 24 of 35 clear pairs of films rightly, and wrongly makes nitride faster than silica in dilute HF, and Ge slower than Si in H₂O₂.", "Water's own path also runs in such a bath, so a barrier above water's doesn't mean that this etchant slows the step."], "members": [{"member": "Si(NH₂)₃–NH₂", "ωB97M-V": -9.6, "PBE0-D3(BJ)": -13.0, "r²SCAN-D4": -13.3, "LC-ωPBE-D3(BJ)": -10.7, "ωB97M-V in C-PCM": -10.0}, {"member": "Si(OH)₃–NH₂", "ωB97M-V": 5.5, "PBE0-D3(BJ)": 4.0, "r²SCAN-D4": -1.9, "LC-ωPBE-D3(BJ)": 8.3, "CCSD(T)": 9.9, "ωB97M-V in C-PCM": 0.6}], "agreement": {"margin": 4.0, "all methods": {"on_each_member's_sign": {"agree": 1, "disagree": 0, "too_close_to_tell": 1}, "on_each_pair's_order": {"agree": 1, "disagree": 0}}, "PBE0-D3(BJ) against ωB97M-V": {"on_each_member's_sign": {"agree": 1, "disagree": 0, "too_close_to_tell": 1}, "on_each_pair's_order": {"agree": 1, "disagree": 0}, "mean_difference": -2.45, "mean_absolute_difference_as_percent_of_the_mean_size": 32.5, "mean_absolute_difference_in_changes_between_members_as_percent_of_their_mean_size": 12.6}, "r²SCAN-D4 against ωB97M-V": {"on_each_member's_sign": {"agree": 1, "disagree": 0, "too_close_to_tell": 1}, "on_each_pair's_order": {"agree": 1, "disagree": 0}, "mean_difference": -5.55, "mean_absolute_difference_as_percent_of_the_mean_size": 73.5, "mean_absolute_difference_in_changes_between_members_as_percent_of_their_mean_size": 24.5}, "LC-ωPBE-D3(BJ) against ωB97M-V": {"on_each_member's_sign": {"agree": 2, "disagree": 0}, "on_each_pair's_order": {"agree": 1, "disagree": 0}, "mean_difference": 0.85, "mean_absolute_difference_as_percent_of_the_mean_size": 25.8, "mean_absolute_difference_in_changes_between_members_as_percent_of_their_mean_size": 25.8}, "ωB97M-V in C-PCM against ωB97M-V": {"on_each_member's_sign": {"agree": 1, "disagree": 0, "too_close_to_tell": 1}, "on_each_pair's_order": {"agree": 1, "disagree": 0}, "mean_difference": -2.65, "mean_absolute_difference_as_percent_of_the_mean_size": 35.1, "mean_absolute_difference_in_changes_between_members_as_percent_of_their_mean_size": 29.8}}}]}